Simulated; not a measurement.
{"material": "Pbca HfO₂(010) on P-3m1 Ge₂Sb₂Te₅(0001)", "family": "junctions of semiconductors and insulators", "design": {"substrate": "Ge2Sb2Te5", "film": "HfO2 Pbca", "fit": 1}, "method": "One abrupt interface between two stoichiometric slabs in vacuum, at 0 K, with the film strained to the substrate. Indices are on the axes of each space group's standard setting. Each crystal was relaxed beforehand in r²SCAN+rVV10 in VASP. The learned potential PET-MAD ranked its faces and endings, and with D3 chose the arrangement, and but for magnetic metals and some other magnets set the film's thinning and inner displacements and each slab's far face, which DFT holds as they are. r²SCAN+rVV10 in our DFT code (PAW, 480 eV, dipole correction) relaxed up to 6 Å on each side of the interface, and the same atoms of each slab alone, for up to three pairs of endings. The values are those of the pair with the highest work of separation less the cost of its two cuts, which is the potential's less what the bare slabs gain in DFT. Band edges are those of the unstrained bulk crystals in HSE06, plus any spin–orbit shift from r²SCAN in VASP, lined up by the atoms' potentials in each slab's middle, and followed to the interface along any field there.", "check_against_measurements": {"summary": "The valence offsets were compared with published measurements on 103 pairs, whatever face was measured, and the conduction offsets on 40, many of them derived from measured gaps. They were 0.91 and 0.93 eV off (root mean square). Half of the valence offsets were within 0.38 eV, but 19 missed by over 1 eV, and the worst by 3.9 eV. Sorted afterwards, those with a face that is said to be made neutral by a partly filled plane, or with a warning of a field, did no better than predicting no change, and those with a gap of over 6 eV were about 1.2 eV off. The work and the dipole are unchecked. About a fifth of the library was added after this comparison: most of its magnets, ordered alloys and semimetals, every crystal of over 24 atoms, and those with Pr, Nd or a noble gas.", "properties": {"valence offset": {"bar": "missed, with a mean error in a change of 0.92 eV, against a bar of 0.35 and 1.76 for predicting no change", "least_change_taken_as_resolved": "0.95 eV"}, "conduction offset": {"bar": "missed, with a mean error in a change of 0.70 eV, against a bar of 0.35 and 1.42 for predicting no change", "least_change_taken_as_resolved": "0.95 eV"}}}, "warnings": ["Spin–orbit coupling may close or invert Ge₂Sb₂Te₅'s gap, which these edges don't allow for, so they may be out by a few tenths of an eV.", "Ge₂Sb₂Te₅ is a small ordered cell, which stands for a crystal whose mixed atoms are usually disordered. Its gap and band edges may differ from a random one's by a few tenths of an eV.", "Nothing tests how far the two crystals would react in time, or whether this interface could be grown. Other faces, endings or oxygen contents can give very different values."], "substrate": {"formula": "Ge2Sb2Te5", "space_group": "P-3m1", "lattice_lengths_A": [4.243, 4.243, 17.33], "face": "(0001)", "cells_in_the_ending": 1, "outer_planes_before_relaxing": "Te, Sb at 1.7 Å", "on_the_relaxed_bare_face": "each element's outermost atom lies at a depth of 0.0 Å for Te, 1.7 Å for Sb and 5.4 Å for Ge", "hse06_gap_eV": 0.33, "r2scan_rvv10_gap_without_spin_orbit_coupling_eV": 0.37, "spin_orbit_coupling_included": true, "bare_ionisation_energy_eV": 4.66, "bare_electron_affinity_eV": 4.33}, "film": {"formula": "HfO2", "space_group": "Pbca", "lattice_lengths_A": [5.037, 9.968, 5.214], "face": "(010)", "cells_in_the_ending": 1, "outer_planes_before_relaxing": "O₂, Hf₂ at 0.9 Å, O₂ at 1.8 Å, O₂ at 2.3 Å", "on_the_relaxed_bare_face": "each element's outermost atom lies at a depth of 0.0 Å for O and 1.0 Å for Hf", "note": "The lattice lengths are the unstrained crystal's, and the bare levels the strained film's.", "hse06_gap_eV": 6.01, "r2scan_rvv10_gap_without_spin_orbit_coupling_eV": 4.88, "spin_orbit_coupling_included": true, "bare_ionisation_energy_eV": 8.73, "bare_electron_affinity_eV": 2.72}, "fit": "3 cells of HfO₂(010) on 5 of Ge₂Sb₂Te₅(0001), with [10-1] along [1-100], in 78.0 Å² and 234 atoms; the film is strained by +2.1% and −3.1% in the plane and +0.7% along its normal", "values": {"valence_offset_eV": -3.45, "conduction_offset_eV": 2.23, "work_of_separation_J_per_m2": 0.41, "shortest_distance_across_A": 2.91, "interface_dipole_eV": 0.62, "alignment": "straddling (type I), with the lower conduction edge in Ge₂Sb₂Te₅ and the higher valence edge in Ge₂Sb₂Te₅"}, "standard_errors": {}, "definitions": {"valence_offset_eV": "The film's valence edge less the substrate's.", "conduction_offset_eV": "The film's conduction edge less the substrate's.", "work_of_separation_J_per_m2": "The energy to part the interface into two relaxed slabs, with the film still strained.", "shortest_distance_across_A": "The shortest distance between an atom of the substrate and one of the film.", "interface_dipole_eV": "How far joining raises the film's levels against the substrate's, from where a common vacuum level puts them."}, "search": ["the learned potential PET-MAD, with D3's dispersion, relaxed 32 placings, and has a work of separation of 0.41 J/m² for this one", "Ge₂Sb₂Te₅ ends, before relaxing and in one cell of its face, in Te, Sb at 1.7 Å", "HfO₂ ends, before relaxing and in one cell of its face, in O₂, Hf₂ at 0.9 Å, O₂ at 1.8 Å, O₂ at 2.3 Å"], "other_endings": [], "bonding": "shortest distance across 2.91 Å (O–Te, the film's atom first); contacts within 1.17 times their covalent radii and 0.7 Å of both atoms' shortest: Hf–Te 5.1 per nm² at 3.42–3.55 Å", "structure": {"cell_A": [[0.0, 7.35, 0.0], [-10.608, -3.675, 0.0], [0.0, 0.0, 67.2]], "symbols": "Te Sb Te Ge Te Ge Te Sb Te Te Sb Te Ge Te Ge Te Sb Te Te Sb Te Ge Te Ge Te Sb Te Te Sb Te Ge Te Ge Te Sb Te Te Sb Te Ge Te Ge Te Sb Te Te Sb Te Ge Te Ge Te Sb Te Te Sb Te Ge Te Ge Te Sb Te Te Sb Te Ge Te Ge Te Sb Te Te Sb Te Ge Te Ge Te Sb Te Te Sb Te Ge Te Ge Te Sb Te O O Hf Hf O O O O Hf Hf O O O O Hf Hf O O O O Hf Hf O O O O Hf Hf O O O O Hf Hf O O O O Hf Hf O O O O Hf Hf O O O O Hf Hf O O O O Hf Hf O O O O Hf Hf O O O O Hf Hf O O O O Hf Hf O O O O Hf Hf O O O O Hf Hf O O O O Hf Hf O O O O Hf Hf O O O O Hf Hf O O O O Hf Hf O O O O Hf Hf O O O O Hf Hf O O O O Hf Hf O O O O Hf Hf O O O O Hf Hf O O", "substrate_atoms": 90, "positions_from_the_learned_potential_A": [[-6.36, 1.23, 6.98], [-8.48, 0.0, 8.68], [-8.48, 2.45, 10.7], [-6.36, 1.22, 12.36], [-8.49, -0.0, 14.08], [-8.49, 2.45, 15.79], [-6.36, 1.22, 17.45], [-8.49, -0.0, 19.48], [-8.49, 2.45, 21.19], [-6.36, 1.22, 24.3], [-8.49, -0.0, 26.0], [-8.49, 2.45, 28.03], [-6.36, 1.22, 29.69], [-8.49, -0.0, 31.41], [-8.49, 2.45, 33.12], [-6.32, 1.19, 34.72], [-8.49, 0.04, 36.75], [-8.43, 2.48, 38.35], [-2.12, 1.23, 6.98], [-4.24, 0.0, 8.68], [-4.24, 2.45, 10.7], [-2.12, 1.22, 12.36], [-4.24, -0.0, 14.08], [-4.24, 2.45, 15.79], [-2.12, 1.22, 17.45], [-4.24, -0.0, 19.48], [-4.24, 2.45, 21.19], [-2.12, 1.22, 24.3], [-4.24, -0.0, 26.0], [-4.24, 2.45, 28.03], [-2.12, 1.22, 29.69], [-4.24, -0.0, 31.41], [-4.24, 2.45, 33.12], [-2.16, 1.23, 34.8], [-4.22, 0.05, 36.86], [-4.32, 2.4, 38.56], [-4.24, 4.9, 6.98], [-6.36, 3.68, 8.68], [-6.36, -1.22, 10.7], [-4.24, 4.9, 12.36], [-6.36, 3.67, 14.08], [-6.36, -1.22, 15.79], [-4.24, 4.9, 17.45], [-6.36, 3.67, 19.48], [-6.36, -1.22, 21.19], [-4.24, 4.9, 24.3], [-6.36, 3.67, 26.0], [-6.36, -1.22, 28.03], [-4.24, 4.9, 29.69], [-6.36, 3.67, 31.41], [-6.36, -1.22, 33.12], [-4.2, 4.88, 34.76], [-6.41, 3.7, 36.68], [-6.5, -1.31, 38.39], [-8.48, -2.45, 6.98], [-10.6, -3.67, 8.68], [-10.61, -1.22, 10.7], [-8.49, -2.45, 12.36], [0.0, 0.0, 14.08], [0.0, 2.45, 15.79], [-8.49, -2.45, 17.45], [0.0, 0.0, 19.48], [0.0, 2.45, 21.19], [-8.49, -2.45, 24.3], [0.0, 0.0, 26.0], [0.0, 2.45, 28.03], [-8.49, -2.45, 29.69], [0.0, 0.0, 31.41], [0.0, 2.45, 33.12], [-8.49, -2.49, 34.77], [-10.57, -3.6, 36.81], [-10.48, -1.11, 38.53], [-10.6, 1.23, 6.98], [-2.12, 3.68, 8.68], [-2.12, 6.13, 10.7], [0.0, 4.9, 12.36], [-2.12, 3.67, 14.08], [-2.12, 6.12, 15.79], [0.0, 4.9, 17.45], [-2.12, 3.67, 19.48], [-2.12, 6.12, 21.19], [0.0, 4.9, 24.3], [-2.12, 3.67, 26.0], [-2.12, 6.12, 28.03], [0.0, 4.9, 29.69], [-2.12, 3.67, 31.41], [-2.12, 6.12, 33.12], [-0.05, 4.94, 34.8], [-2.17, 3.75, 36.96], [-2.11, 6.17, 38.61], [-0.61, 5.51, 60.17], [-10.13, -0.66, 60.22], [-0.97, 3.83, 59.18], [-8.48, -0.33, 59.17], [-1.3, 1.71, 58.35], [-10.01, 3.69, 58.35], [-10.12, 0.0, 57.75], [-1.3, 5.51, 57.75], [-10.27, -2.03, 56.89], [-2.88, 1.97, 56.9], [-0.35, -0.04, 55.95], [-1.24, 2.71, 55.93], [-10.09, 0.9, 55.14], [-9.22, -1.86, 55.13], [-1.16, 3.79, 54.18], [-8.48, -0.14, 54.18], [-3.07, 3.61, 53.24], [-1.22, 1.84, 53.26], [-8.3, -1.83, 52.8], [-10.15, -0.06, 52.79], [-10.2, -2.01, 51.86], [-2.89, 1.92, 51.86], [-1.27, 0.88, 50.91], [-2.15, 3.64, 50.92], [-0.38, 5.48, 50.11], [-10.12, -0.96, 50.11], [-1.12, 3.76, 49.17], [-8.43, -0.17, 49.17], [-1.31, 1.77, 48.24], [-10.07, 3.69, 48.22], [-10.06, 0.01, 47.77], [-1.3, 5.44, 47.79], [-10.25, -1.98, 46.85], [-2.93, 1.95, 46.84], [-0.37, -0.03, 45.89], [-1.25, 2.72, 45.87], [-10.09, 0.87, 45.09], [-9.19, -1.88, 45.07], [-1.14, 3.8, 44.14], [-8.51, -0.19, 44.14], [-3.07, 3.69, 43.24], [-1.29, 1.84, 43.24], [-8.26, -1.83, 42.63], [-10.16, -0.13, 42.68], [-10.27, -2.17, 41.81], [-2.79, 2.0, 41.82], [-1.34, 1.14, 40.78], [-2.34, 3.67, 40.85], [-7.69, -1.84, 60.17], [-6.59, 3.02, 60.22], [-8.05, 3.83, 59.18], [-4.95, 3.34, 59.17], [-8.38, 1.71, 58.35], [-6.47, 0.01, 58.35], [-6.58, 3.68, 57.75], [-8.37, -1.84, 57.75], [-6.73, 1.65, 56.89], [-9.96, 1.97, 56.9], [-7.42, -0.04, 55.95], [-8.31, 2.71, 55.93], [-6.55, 4.57, 55.14], [-5.68, 1.81, 55.13], [-8.24, 3.79, 54.18], [-4.94, 3.53, 54.18], [-10.14, 3.61, 53.24], [-8.29, 1.84, 53.26], [-4.76, 1.85, 52.8], [-6.61, 3.61, 52.79], [-6.66, 1.67, 51.86], [-9.96, 1.92, 51.86], [-8.35, 0.88, 50.91], [-9.23, 3.64, 50.92], [-7.46, -1.87, 50.11], [-6.58, 2.72, 50.11], [-8.19, 3.76, 49.17], [-4.9, 3.5, 49.17], [-8.38, 1.77, 48.24], [-6.53, 0.01, 48.22], [-6.52, 3.68, 47.77], [-8.37, -1.91, 47.79], [-6.71, 1.7, 46.85], [-10.01, 1.95, 46.84], [-7.45, -0.03, 45.89], [-8.32, 2.74, 45.88], [-6.54, 4.56, 45.08], [-5.66, 1.81, 45.08], [-8.2, 3.81, 44.14], [-4.95, 3.51, 44.14], [-10.14, 3.68, 43.26], [-8.35, 1.85, 43.31], [-4.71, 1.86, 42.71], [-6.62, 3.57, 42.66], [-6.7, 1.53, 41.9], [-9.84, 1.96, 41.91], [-8.36, 1.11, 40.87], [-9.55, 3.6, 40.82], [-4.15, 1.83, 60.17], [-3.05, -0.66, 60.22], [-4.51, 0.16, 59.18], [-1.41, -0.33, 59.17], [-4.84, 5.39, 58.35], [-2.94, 3.69, 58.35], [-3.05, 0.0, 57.75], [-4.83, 1.83, 57.75], [-3.19, 5.32, 56.89], [-6.42, -1.71, 56.9], [-3.88, 3.64, 55.95], [-4.77, -0.97, 55.93], [-3.01, 0.9, 55.14], [-2.14, 5.48, 55.13], [-4.7, 0.11, 54.18], [-1.4, -0.14, 54.18], [-6.6, -0.07, 53.24], [-4.75, 5.52, 53.26], [-1.23, 5.52, 52.8], [-3.08, -0.06, 52.79], [-3.13, 5.34, 51.86], [-6.42, -1.75, 51.86], [-4.81, 4.56, 50.91], [-5.69, -0.04, 50.92], [-3.92, 1.8, 50.11], [-3.04, -0.96, 50.11], [-4.66, 0.08, 49.17], [-1.36, -0.17, 49.17], [-4.85, 5.45, 48.24], [-3.0, 3.69, 48.22], [-2.98, 0.01, 47.77], [-4.83, 1.77, 47.79], [-3.17, 5.37, 46.85], [-6.47, -1.72, 46.84], [-3.9, 3.65, 45.88], [-4.78, -0.95, 45.87], [-3.01, 0.87, 45.1], [-2.12, 5.48, 45.08], [-4.66, 0.13, 44.14], [-1.43, -0.17, 44.14], [-6.61, -0.01, 43.28], [-4.82, 5.52, 43.25], [-1.18, 5.53, 42.69], [-3.08, -0.11, 42.68], [-3.16, 5.22, 41.81], [-6.29, -1.67, 41.83], [-4.82, 4.84, 40.78], [-5.83, 0.05, 40.91]], "relaxed_positions_A": [[-6.36, 1.23, 6.98], [-8.48, 0.0, 8.68], [-8.48, 2.45, 10.7], [-6.36, 1.22, 12.36], [-8.49, 0.0, 14.08], [-8.49, 2.45, 15.79], [-6.36, 1.22, 17.45], [-8.49, 0.0, 19.48], [-8.49, 2.45, 21.19], [-6.36, 1.22, 24.3], [-8.49, 0.0, 26.0], [-8.49, 2.45, 28.03], [-6.36, 1.22, 29.69], [-8.49, 0.0, 31.41], [-8.49, 2.45, 33.12], [-6.32, 1.19, 34.75], [-8.48, 0.07, 36.77], [-8.41, 2.52, 38.35], [-2.12, 1.23, 6.98], [-4.24, 0.0, 8.68], [-4.24, 2.45, 10.7], [-2.12, 1.22, 12.36], [-4.24, 0.0, 14.08], [-4.24, 2.45, 15.79], [-2.12, 1.22, 17.45], [-4.24, 0.0, 19.48], [-4.24, 2.45, 21.19], [-2.12, 1.22, 24.3], [-4.24, 0.0, 26.0], [-4.24, 2.45, 28.03], [-2.12, 1.22, 29.69], [-4.24, 0.0, 31.41], [-4.24, 2.45, 33.12], [-2.16, 1.25, 34.83], [-4.23, 0.05, 36.89], [-4.31, 2.4, 38.61], [-4.24, 4.9, 6.98], [-6.36, 3.68, 8.68], [-6.36, -1.22, 10.7], [-4.24, 4.9, 12.36], [-6.36, 3.67, 14.08], [-6.36, -1.22, 15.79], [-4.24, 4.9, 17.45], [-6.36, 3.67, 19.48], [-6.36, -1.22, 21.19], [-4.24, 4.9, 24.3], [-6.36, 3.67, 26.0], [-6.36, -1.22, 28.03], [-4.24, 4.9, 29.69], [-6.36, 3.67, 31.41], [-6.36, -1.22, 33.12], [-4.19, 4.91, 34.77], [-6.4, 3.72, 36.67], [-6.51, -1.3, 38.42], [-8.48, -2.45, 6.98], [-10.6, -3.67, 8.68], [-10.61, -1.22, 10.7], [-8.49, -2.45, 12.36], [0.0, 0.0, 14.08], [0.0, 2.45, 15.79], [-8.49, -2.45, 17.45], [0.0, 0.0, 19.48], [0.0, 2.45, 21.19], [-8.49, -2.45, 24.3], [0.0, 0.0, 26.0], [0.0, 2.45, 28.03], [-8.49, -2.45, 29.69], [0.0, 0.0, 31.41], [0.0, 2.45, 33.12], [-8.5, -2.48, 34.8], [-10.58, -3.58, 36.8], [-10.48, -1.09, 38.55], [-10.6, 1.23, 6.98], [-2.12, 3.68, 8.68], [-2.12, 6.13, 10.7], [0.0, 4.9, 12.36], [-2.12, 3.67, 14.08], [-2.12, 6.12, 15.79], [0.0, 4.9, 17.45], [-2.12, 3.67, 19.48], [-2.12, 6.12, 21.19], [0.0, 4.9, 24.3], [-2.12, 3.67, 26.0], [-2.12, 6.12, 28.03], [0.0, 4.9, 29.69], [-2.12, 3.67, 31.41], [-2.12, 6.12, 33.12], [-0.05, 4.94, 34.82], [-2.18, 3.75, 36.98], [-2.12, 6.17, 38.66], [-0.62, 5.52, 60.16], [-10.14, -0.65, 60.21], [-0.98, 3.84, 59.17], [-8.49, -0.32, 59.15], [-1.32, 1.72, 58.33], [-10.02, 3.69, 58.34], [-10.13, 0.01, 57.73], [-1.31, 5.52, 57.73], [-10.28, -2.02, 56.88], [-2.89, 1.98, 56.88], [-0.36, -0.03, 55.93], [-1.25, 2.72, 55.91], [-10.1, 0.91, 55.13], [-9.23, -1.86, 55.11], [-1.18, 3.8, 54.17], [-8.49, -0.13, 54.17], [-3.08, 3.62, 53.23], [-1.23, 1.85, 53.24], [-8.31, -1.82, 52.79], [-10.16, -0.05, 52.77], [-10.21, -2.0, 51.85], [-2.9, 1.93, 51.85], [-1.28, 0.89, 50.9], [-2.16, 3.65, 50.9], [-0.39, 5.48, 50.09], [-10.13, -0.95, 50.1], [-1.13, 3.77, 49.15], [-8.44, -0.16, 49.15], [-1.32, 1.78, 48.22], [-10.08, 3.7, 48.21], [-10.07, 0.02, 47.76], [-1.31, 5.45, 47.77], [-10.26, -1.97, 46.83], [-2.94, 1.96, 46.83], [-0.39, -0.01, 45.89], [-1.26, 2.74, 45.87], [-10.1, 0.88, 45.08], [-9.2, -1.87, 45.07], [-1.16, 3.81, 44.12], [-8.52, -0.18, 44.13], [-3.08, 3.7, 43.24], [-1.3, 1.85, 43.24], [-8.26, -1.82, 42.65], [-10.17, -0.12, 42.7], [-10.29, -2.15, 41.8], [-2.8, 2.01, 41.8], [-1.35, 1.1, 40.82], [-2.28, 3.69, 40.89], [-7.7, -1.83, 60.16], [-6.6, 3.03, 60.21], [-8.06, 3.84, 59.17], [-4.96, 3.35, 59.15], [-8.39, 1.72, 58.33], [-6.48, 0.02, 58.34], [-6.59, 3.69, 57.73], [-8.38, -1.83, 57.73], [-6.74, 1.66, 56.88], [-9.97, 1.98, 56.88], [-7.43, -0.03, 55.93], [-8.32, 2.72, 55.91], [-6.56, 4.58, 55.13], [-5.69, 1.82, 55.11], [-8.25, 3.8, 54.17], [-4.95, 3.54, 54.17], [-10.15, 3.62, 53.23], [-8.3, 1.85, 53.24], [-4.77, 1.86, 52.79], [-6.62, 3.62, 52.77], [-6.67, 1.68, 51.85], [-9.97, 1.93, 51.85], [-8.36, 0.89, 50.9], [-9.24, 3.65, 50.9], [-7.47, -1.86, 50.09], [-6.59, 2.73, 50.1], [-8.2, 3.77, 49.15], [-4.91, 3.51, 49.15], [-8.39, 1.78, 48.22], [-6.54, 0.02, 48.21], [-6.53, 3.69, 47.76], [-8.38, -1.9, 47.77], [-6.72, 1.71, 46.83], [-10.02, 1.96, 46.83], [-7.47, -0.01, 45.89], [-8.34, 2.76, 45.88], [-6.56, 4.57, 45.08], [-5.67, 1.82, 45.08], [-8.21, 3.82, 44.13], [-4.96, 3.52, 44.13], [-10.15, 3.69, 43.26], [-8.35, 1.86, 43.31], [-4.71, 1.87, 42.72], [-6.62, 3.57, 42.67], [-6.71, 1.54, 41.89], [-9.84, 1.97, 41.89], [-8.36, 1.08, 40.89], [-9.5, 3.62, 40.85], [-4.16, 1.84, 60.16], [-3.06, -0.65, 60.21], [-4.52, 0.17, 59.17], [-1.42, -0.32, 59.15], [-4.85, 5.4, 58.33], [-2.95, 3.69, 58.34], [-3.06, 0.01, 57.73], [-4.84, 1.84, 57.73], [-3.2, 5.33, 56.88], [-6.43, -1.7, 56.88], [-3.89, 3.64, 55.93], [-4.78, -0.96, 55.91], [-3.02, 0.91, 55.13], [-2.15, 5.49, 55.11], [-4.71, 0.12, 54.17], [-1.41, -0.13, 54.17], [-6.61, -0.06, 53.23], [-4.76, 5.53, 53.24], [-1.24, 5.53, 52.79], [-3.09, -0.05, 52.77], [-3.14, 5.35, 51.85], [-6.43, -1.75, 51.85], [-4.82, 4.56, 50.9], [-5.7, -0.03, 50.9], [-3.93, 1.81, 50.09], [-3.05, -0.95, 50.1], [-4.67, 0.09, 49.15], [-1.37, -0.16, 49.15], [-4.86, 5.46, 48.22], [-3.01, 3.7, 48.21], [-2.99, 0.02, 47.76], [-4.84, 1.78, 47.77], [-3.18, 5.38, 46.83], [-6.48, -1.71, 46.83], [-3.92, 3.66, 45.89], [-4.8, -0.93, 45.88], [-3.02, 0.89, 45.09], [-2.14, 5.49, 45.08], [-4.67, 0.14, 44.12], [-1.44, -0.16, 44.13], [-6.62, -0.0, 43.28], [-4.83, 5.53, 43.25], [-1.18, 5.54, 42.7], [-3.09, -0.11, 42.69], [-3.16, 5.23, 41.8], [-6.29, -1.66, 41.82], [-4.82, 4.8, 40.81], [-5.78, 0.05, 40.94]], "largest_force_eV_per_A": 0.064}, "run_times": ["structure search with the learned potential PET-MAD and D3 (234 atoms): 531 s on 16 vCPUs (AMD EPYC).", "r²SCAN+rVV10 potentials and edges of a bulk crystal in our DFT code, 2 runs (9 to 24 atoms): 9 to 12 s each on 16 vCPUs (AMD EPYC, Intel Xeon).", "HSE06 band edges of a bulk crystal in our DFT code (9 atoms): 17 s on 16 vCPUs (AMD EPYC).", "HSE06 band edges of a bulk crystal in our DFT code (24 atoms): 25 s on 60 vCPUs (AMD EPYC).", "r²SCAN+rVV10 relaxation of a slab in our DFT code, 3 runs (90 to 234 atoms): 44 to 2,311 s each on 16 vCPUs (AMD EPYC, Intel Xeon).", "r²SCAN+rVV10 single point of a slab in our DFT code, 3 runs (90 to 234 atoms): 70 to 891 s each on 16 vCPUs (AMD EPYC, Intel Xeon)."]}